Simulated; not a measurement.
{"series": "Tl at the grain boundaries of Au (fcc)", "what_changes": "the boundary", "about": "These values are gathered from the members' own records, and the series may have further members that aren't given here. A pair of members is compared in the methods that have both. The methods disagree on it if two put it in opposite orders, each by more than any stated margin, and it's otherwise too close to tell if one is within that margin. Signs are counted likewise. A percentage is null where the mean size is within the margin. Agreement between methods doesn't show that they're right.", "quantities": [{"quantity": "segregation energy, in eV: the guest's lowest form at the boundary less its lowest in the bulk, so negative where it's bound", "methods_and_checks": ["r²SCAN relaxations, from a learned potential's search, with the other methods as single points on those structures, scaled to their own lattices. They're at 0 K, with one guest in a small periodic cell. In our tests on 14 cases in metals, twice the area moved the lowest segregation energy by 0.04 eV on average (6% of the mean size, and at most 0.20 eV), and the change in the work of separation by 0.05 eV on average (5% of the mean size, and at most 0.39 eV). Harder searches on other potentials found a form over 0.05 eV lower, in the bulk or at the boundary, in none of 40 random cases, and on the faces in 1 of 40. This sort missed its lab check, of segregation energies in metals. Differences between guests' enthalpies in one metal were off by 0.43 eV, or 139% of their measured size. The median of three of our higher-energy boundaries stood for a polycrystal. Ours is the lowest site's energy at 0 K, while a measurement is made hot, and averages over many sites."], "members": [{"member": "Σ9 (221)[1-10] symmetric tilt boundary", "r²SCAN": -0.42, "PBEsol": -0.45, "RPBE": -0.38}, {"member": "Σ7 (321)[-111] symmetric tilt boundary", "r²SCAN": -0.49, "PBEsol": -0.51, "RPBE": -0.45}, {"member": "Σ5 (310)[001] symmetric tilt boundary", "r²SCAN": -0.76, "PBEsol": -0.78, "RPBE": -0.72}], "agreement": {"margin": 0.05, "all methods": {"on_each_member's_sign": {"agree": 3, "disagree": 0}, "on_each_pair's_order": {"agree": 3, "disagree": 0}}, "PBEsol against r²SCAN": {"on_each_member's_sign": {"agree": 3, "disagree": 0}, "on_each_pair's_order": {"agree": 3, "disagree": 0}, "mean_difference": -0.0233, "mean_absolute_difference_as_percent_of_the_mean_size": 4.2, "mean_absolute_difference_in_changes_between_members_as_percent_of_their_mean_size": 2.9}, "RPBE against r²SCAN": {"on_each_member's_sign": {"agree": 3, "disagree": 0}, "on_each_pair's_order": {"agree": 3, "disagree": 0}, "mean_difference": 0.04, "mean_absolute_difference_as_percent_of_the_mean_size": 7.2, "mean_absolute_difference_in_changes_between_members_as_percent_of_their_mean_size": 0.0}}}, {"quantity": "change in the ideal work of separation, in eV for each guest, when the boundary is parted into two free faces, with the guest in its lowest form on or just under either face", "methods_and_checks": ["r²SCAN relaxations, from a learned potential's search, with the other methods as single points on those structures, scaled to their own lattices. They're at 0 K, with one guest in a small periodic cell. In our tests on 14 cases in metals, twice the area moved the lowest segregation energy by 0.04 eV on average (6% of the mean size, and at most 0.20 eV), and the change in the work of separation by 0.05 eV on average (5% of the mean size, and at most 0.39 eV). Harder searches on other potentials found a form over 0.05 eV lower, in the bulk or at the boundary, in none of 40 random cases, and on the faces in 1 of 40. This sort passed its lab check, of the sign of a guest's effect on cohesion in metals. Most of those measurements are loose, and the size of the change is unchecked."], "members": [{"member": "Σ9 (221)[1-10] symmetric tilt boundary", "r²SCAN": -0.89, "PBEsol": -0.86, "RPBE": -0.83}, {"member": "Σ7 (321)[-111] symmetric tilt boundary", "r²SCAN": -0.99, "PBEsol": -0.95, "RPBE": -0.91}, {"member": "Σ5 (310)[001] symmetric tilt boundary", "r²SCAN": -0.67, "PBEsol": -0.64, "RPBE": -0.58}], "agreement": {"margin": 0.05, "all methods": {"on_each_member's_sign": {"agree": 3, "disagree": 0}, "on_each_pair's_order": {"agree": 3, "disagree": 0}}, "PBEsol against r²SCAN": {"on_each_member's_sign": {"agree": 3, "disagree": 0}, "on_each_pair's_order": {"agree": 3, "disagree": 0}, "mean_difference": 0.0333, "mean_absolute_difference_as_percent_of_the_mean_size": 3.9, "mean_absolute_difference_in_changes_between_members_as_percent_of_their_mean_size": 3.1}, "RPBE against r²SCAN": {"on_each_member's_sign": {"agree": 3, "disagree": 0}, "on_each_pair's_order": {"agree": 3, "disagree": 0}, "mean_difference": 0.0767, "mean_absolute_difference_as_percent_of_the_mean_size": 9.0, "mean_absolute_difference_in_changes_between_members_as_percent_of_their_mean_size": 9.4}}}]}